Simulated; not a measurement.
{"reaction": "SnCl2 + HBr → SnBrCl + HCl", "what": "Protolysis in the gas: the Br of HBr takes the place of Cl on Sn, and that leaves with its H.", "about": "One reaction of two uncharged molecules in the gas. The first is a precursor for atomic layer or chemical vapour deposition, a fragment of one or the product of its earlier exchanges, and the other a co-reactant, etchant, by-product or radical that it may meet. Such reactions run where doses overlap, and are only analogues of those on a surface. The reaction was listed by rule, so the same pair may react faster in another way, and its molecules may never have been made. Each is taken as a monomer, though some, such as BH3 and many of Al's, dimerise. Formulas show which atoms are joined, and no multiple bonds.", "method": {"program": "PySCF 2.15.1, in Gaussian basis sets with density fitting. Elements beyond Kr have scalar-relativistic core potentials, and lighter ones no relativity.", "search": "The learned potential OrbMol-v2 searched each molecule's shapes, conformers and spins. It sought the path from random guesses with the bonds half made, and by drawing the free molecules together, and followed each saddle down on both sides. Isomers of one complex are taken to interconvert freely.", "structures": "The lowest few forms of each molecule and the lowest path's saddles were relaxed in ωB97X-D3(BJ), in def2-TZVP with def2-SVP on C and H. So were that path's intermediates, and the reactants' complex and the deepest one where the potential binds them by over 34 kJ/mol, in one whole spin. That functional also gave the harmonic vibrations (by finite differences), the dipoles, the Mayer bond orders and the Hirshfeld charges, whose free atoms are spherical, spin-restricted Hartree–Fock ones.", "energies": "Single points on those structures in def2-TZVPD, with no counterpoise correction. ωB97M-V is the main method, and each molecule has the spin that is lowest in it. Open shells are unrestricted, and so is a singlet saddle, pair's complex or molecule with a partly filled d shell, where ωB97X-D3(BJ) finds that lower. Those states were tested for stability only in that functional, from which the others start. The d⁰ molecules of Cr, Ru and Os were tested too, unless a doubt says otherwise, but are taken as open shells only where all four functionals prefer that by 8 kJ/mol or more, since exact exchange favours it. Other singlet molecules are restricted and untested. r²SCAN has no exact exchange, and usually puts barriers too low. Spin–orbit coupling is left out, but for the levels of free O, OH and halogen atoms, which are from separate first-order PBE0 runs in our DFT code.", "CCSD(T)": "On restricted Hartree–Fock orbitals with a frozen core, in def2-TZVPP, plus MP2's change on going to def2-QZVPP. It isn't extrapolated to a complete basis. Transition metals' outer s and p shells, and the d shells of Ga to Br and In to I, are correlated in these valence bases with no counterpoise correction, which overbinds their saddles and complexes (by up to 26 kJ/mol, or 39%, in a few tests in MP2).", "thermal_terms": "Ideal gases at 1 bar, of rigid rotors with unscaled harmonic vibrations, each in one conformer. The entropy of modes under about 100 cm⁻¹ is damped by Grimme's formula. All the methods share these terms.", "rates": "Transition-state theory from the free reactants over each saddle, with Eckart's tunnelling. That is in series with their meeting, as hard spheres 5 Å across, and with the products' parting, by detailed balance with such a meeting (or for a single product, with its falling apart at kT/h). They're forward rates, in the limit of high pressure, with any complex in a steady state. An error of 10 kJ/mol changes one eightfold at 300 °C. The shared entropies' error can be tenfold too, and isn't in the spread."}, "known_errors": ["Against measurements on small molecules, ωB97M-V missed three of our five marks. Its reaction enthalpies are off by 7 kJ/mol on average (8%) in 27 cases with no transition metal, which passed, and by 20 (24%) in 14 with one, which missed. Its 16 rates of abstraction are off threefold on average, which passed. Its 12 other rates are off twentyfold, and their changes between like cases by 106%, which missed. The worst are its only two of transition metals: Ti(NMe2)4 with NH3 is ten million times too slow, for no known reason, and Fe(CO)4 with H2, which changes spin, 20,000 times too fast. Its 20 activation energies are off by 7 kJ/mol (42%), which missed. In that order CCSD(T), which lacks that Ti case, is off by 6%, 16%, elevenfold, eightfold and 21%. Four more cases have no calculated rate. Nearly all the rates are of silanes and germanes, and none is of Mo, W, Ru, Rh or Ir, nor of an exchange between centres, a silylation, an addition to an oxo or a transfer of O.", "In 47 random cases with a rate, most of them small, a separate search from other random starts gave one over ten times higher in 1 (2%), by 300,000 times, and over ten times lower in 2.", "DFT refines only the potential's lowest saddle for a stage, unless that fails. "], "molecules": {"SnCl2": {"spin": "singlet", "reacting_bonds": ["Sn–Cl 2.35 Å, order 1.01"], "charges_e": ["Sn +0.49"], "dipole_D": 3.31, "symmetry_number": 2}, "HBr": {"spin": "singlet", "reacting_bonds": ["H–Br 1.42 Å, order 0.99"], "dipole_D": 0.95, "symmetry_number": 1}, "SnBrCl": {"spin": "singlet", "reacting_bonds": ["Sn–Br 2.49 Å, order 1.04"], "charges_e": ["Sn +0.46"], "dipole_D": 3.17, "symmetry_number": 1}, "HCl": {"spin": "singlet", "reacting_bonds": ["H–Cl 1.28 Å, order 0.99"], "dipole_D": 1.26, "symmetry_number": 1}}, "reaction_enthalpy_at_298_K_kJ_mol": {"ωB97M-V": -10.3, "PW6B95-D3(BJ)": -12.5, "PBE0-D3(BJ)": -13.1, "r²SCAN-D4": -11.2, "CCSD(T)": -12.1, "range": "2.8 kJ/mol, 24% of their mean size", "signs": "agree"}, "of_which_zero_point_kJ_mol": 1.0, "reaction_entropy_at_298_K_J_mol_K": 4.7, "ωB97M-V_reaction_free_energy_at_1_bar_kJ_mol": {"100 °C": -12.0, "200 °C": -12.4, "300 °C": -12.8, "400 °C": -13.2}, "paths": [{"whole_spin": "singlet", "tries": 192, "path": "The lowest found. A lower one may exist.", "stages": [{"saddle_between": "the reactants' complex and the products' complex, by descents in DFT", "imaginary_mode_cm-1": "418i", "enthalpy_over_the_free_reactants_at_298_K_kJ_mol": {"ωB97M-V": -11.7, "PW6B95-D3(BJ)": -18.8, "PBE0-D3(BJ)": -30.4, "r²SCAN-D4": -34.7, "CCSD(T)": -14.0, "range": "23.0 kJ/mol, 105% of their mean size", "signs": "agree"}, "of_which_zero_point_kJ_mol": -2.3, "entropy_at_298_K_J_mol_K": -139.2, "parting": ["Sn–Cl 2.56 Å, order 0.61", "H–Br 1.63 Å, order 0.56"], "forming": ["Sn–Br 2.78 Å, order 0.52", "H–Cl 1.65 Å, order 0.37"], "charge_on_the_first_reactants_atoms_e": -0.01, "structure_Å": "Sn 0.00 0.00 0.00; Cl 2.23 -0.13 0.73; Cl -0.14 -2.47 -0.68; Br 0.67 -0.14 -2.70; H 0.33 -1.55 -1.97"}]}], "rates": {"°C": [100, 200, 300, 400], "log10_rate_constant_cm3_per_molecule_and_s": {"ωB97M-V": [-12.1, -12.3, -12.4, -12.4], "PW6B95-D3(BJ)": [-11.1, -11.5, -11.7, -11.9], "PBE0-D3(BJ)": [-9.8, -10.3, -10.7, -11.0], "r²SCAN-D4": [-9.6, -9.9, -10.3, -10.6], "CCSD(T)": [-11.8, -12.0, -12.1, -12.2], "range": [2.5, 2.4, 2.1, 1.8]}, "ωB97M-V_log10_chance_per_collision": [-2.5, -2.8, -2.9, -3.0], "ωB97M-V_limited_at_300_°C_by": "a saddle", "ωB97M-V_tunnelling_factor_at_the_highest_saddle": [1.0, 1.0, 1.0, 1.0]}, "doubts": ["Some of these results are doubtful; see the notes after them."], "notes_on_the_results": {"doubts": ["Its highest saddle lies below the free reactants in electronic energy, where transition-state theory overstates the rate. No barrier was sought on the way into the complex before it."]}, "run_times": ["search over shapes, conformers and spins, with the learned potential OrbMol-v2, 4 runs (2 to 3 atoms): 10 to 14 s each on 4 vCPUs (AMD EPYC).", "ωB97X-D3(BJ) relaxations and vibrations, and single points in four functionals, in PySCF, 4 runs (2 to 3 atoms): 8 to 172 s each on 4 vCPUs (AMD EPYC).", "search for a reaction's path, with the learned potential OrbMol-v2, 2 runs (5 atoms): 103 to 125 s each on 16 vCPUs (AMD EPYC).", "ωB97X-D3(BJ) saddle search and vibrations, and single points in four functionals, in PySCF (5 atoms): 736 s on 8 vCPUs (AMD EPYC).", "CCSD(T) in a triple-zeta basis, and MP2 in that and a quadruple-zeta one, in PySCF (5 atoms): 210 s on 8 vCPUs (AMD EPYC).", "CCSD(T) in a triple-zeta basis, and MP2 in that and a quadruple-zeta one, in PySCF, 4 runs (2 to 3 atoms): 4 to 143 s each on 4 vCPUs (AMD EPYC)."]}